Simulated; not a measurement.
{"material": "amorphous Sb₁₅Ge₅Te₅₄.₄Se₂₅.₆", "family": "chalcogenide glasses", "design": {"Ge": 5, "As": 0, "Sb": 15, "Si": 0, "Ga": 0, "chalcogens": {"Te": 68, "Se": 32}}, "nominal_atomic_percent": {"Sb": 15, "Ge": 5, "Te": 54.4, "Se": 25.6}, "method": "One small cell of this glass, which a learned potential quenched from the melt. r²SCAN-D3 in the DFT code relaxed the atoms without spin, in a cell whose volume the potential had set, and HSE06 was run on the result. A gap lies between a cell's highest filled and lowest empty levels at Γ. The gap without tail states leaves about four orbitals per hundred atoms out of each band. The formation energy is from the elements' crystals, with no correction. The quench is many orders of magnitude faster than any real melt's, and the glass has no hydrogen or pores, so a deposited film may be denser or lighter. This composition may crystallise or unmix when it is really melted. In tests r²SCAN-D3 lowered the potential's resting cells by 20 to 75 meV/atom, so the potential's structures are approximate.", "check_against_measurements": "None of these values has been checked against measurements.", "atoms_in_the_cell": {"Ge": 4, "Sb": 12, "Se": 21, "Te": 44}, "shows_crystalline_order": false, "formation_energy_ev_per_atom": -0.003, "r2scan_gap_ev": 0.447, "r2scan_gap_without_tail_states_ev": 0.953, "hse06_gap_ev": 0.763, "hse06_gap_without_tail_states_ev": 1.307, "relaxation": {"converged": true, "steps": 22, "energy_change_ev": -2.451, "largest_force_left_ev_per_angstrom": 0.058}, "structure_from_the_learned_potential": {"cubic_cell_side_angstrom": 14.011, "positions_angstrom": {"Ge": [[5.125, 11.938, 5.173], [13.507, 7.519, 12.537], [3.67, 7.704, 4.006], [9.153, 0.989, 10.589]], "Sb": [[8.931, 6.672, 5.18], [11.59, 3.779, 5.571], [5.65, 4.826, 3.353], [2.188, 13.699, 6.057], [3.7, 1.646, 1.97], [4.313, 2.909, 6.99], [12.837, 12.183, 12.895], [9.746, 4.57, 10.382], [1.423, 8.175, 1.277], [6.376, 13.004, 8.224], [4.505, 1.696, 11.164], [9.053, 11.448, 11.609]], "Se": [[10.307, 5.525, 7.059], [7.26, 4.702, 5.445], [3.313, 12.81, 3.868], [10.401, 12.074, 13.739], [8.558, 11.516, 7.78], [12.248, 4.393, 0.459], [2.237, 2.217, 5.447], [5.574, 8.317, 5.328], [3.291, 5.388, 4.446], [6.469, 13.81, 5.744], [3.782, 1.025, 8.722], [8.175, 12.386, 2.684], [7.485, 13.571, 11.506], [12.082, 2.136, 7.603], [5.592, 2.236, 3.612], [9.628, 2.69, 12.194], [1.808, 7.149, 12.912], [12.626, 8.32, 0.525], [6.357, 10.211, 4.066], [4.109, 7.923, 1.717], [7.319, 7.119, 1.547]], "Te": [[11.254, 13.512, 9.959], [13.91, 11.915, 1.534], [0.139, 1.621, 10.893], [8.53, 4.889, 1.22], [7.111, 10.222, 13.366], [2.213, 3.204, 11.892], [6.497, 3.614, 13.402], [5.327, 13.906, 0.449], [11.209, 9.628, 3.85], [10.71, 5.774, 3.088], [13.428, 6.007, 9.075], [9.884, 8.423, 9.754], [5.154, 7.111, 11.166], [9.561, 1.973, 4.589], [4.34, 11.115, 7.528], [1.739, 9.366, 4.605], [9.018, 8.989, 1.045], [5.081, 7.007, 8.417], [0.704, 7.554, 6.5], [2.074, 10.8, 0.346], [1.416, 12.442, 10.102], [11.307, 9.485, 6.622], [13.596, 6.107, 4.452], [13.518, 13.062, 5.299], [3.016, 4.979, 8.402], [11.02, 1.484, 2.291], [3.372, 13.239, 12.075], [13.628, 1.936, 3.424], [9.15, 6.864, 11.947], [8.219, 2.023, 8.31], [6.961, 4.186, 9.536], [13.023, 9.161, 10.516], [0.266, 3.593, 7.994], [1.883, 9.71, 10.207], [13.144, 0.93, 13.386], [4.085, 4.198, 0.517], [7.995, 0.541, 1.379], [7.512, 8.938, 8.293], [10.212, 13.613, 7.327], [12.781, 5.076, 11.816], [4.695, 9.805, 11.485], [10.609, 12.336, 3.634], [0.431, 3.991, 1.617], [13.357, 11.229, 7.409]]}}, "structure_relaxed_by_dft": {"cubic_cell_side_angstrom": 14.011, "positions_angstrom": {"Ge": [[5.251, 11.967, 5.19], [13.318, 7.331, 12.489], [3.721, 7.918, 3.965], [9.227, 0.92, 10.628]], "Sb": [[9.21, 6.759, 5.616], [11.66, 3.52, 5.816], [5.873, 5.158, 3.499], [2.195, 13.592, 6.031], [3.857, 2.052, 2.112], [4.443, 2.753, 7.07], [12.596, 10.997, 12.989], [9.68, 4.549, 10.418], [1.276, 8.406, 1.423], [6.376, 13.172, 8.308], [4.469, 1.492, 11.201], [8.816, 11.371, 11.11]], "Se": [[10.491, 5.355, 7.331], [7.352, 4.951, 5.652], [3.353, 12.627, 3.901], [10.121, 11.745, 13.424], [8.513, 11.643, 7.856], [12.151, 4.598, 0.452], [2.374, 2.121, 5.498], [5.832, 8.423, 4.989], [3.483, 5.628, 4.608], [6.337, 13.983, 5.824], [3.693, 0.9, 8.779], [8.133, 12.748, 2.604], [7.456, 13.616, 11.485], [12.218, 1.841, 7.74], [5.835, 2.577, 3.657], [9.841, 2.569, 12.217], [1.529, 7.024, 13.223], [12.253, 8.586, 0.208], [6.512, 10.375, 3.881], [3.897, 8.111, 1.618], [7.472, 7.286, 1.655]], "Te": [[11.222, 13.276, 10.051], [13.657, 12.383, 1.274], [0.29, 1.527, 10.82], [8.619, 5.036, 1.206], [6.704, 10.643, 13.237], [2.229, 2.914, 12.197], [6.871, 3.711, 13.426], [5.322, 0.043, 0.751], [11.064, 9.759, 3.538], [11.085, 6.251, 3.451], [13.754, 5.956, 9.191], [9.65, 8.242, 9.755], [4.837, 6.864, 11.306], [9.479, 1.929, 4.886], [4.546, 11.008, 7.476], [1.862, 9.507, 4.865], [8.765, 9.24, 0.514], [5.243, 7.032, 8.58], [0.59, 7.555, 6.392], [1.952, 10.997, 0.411], [1.557, 12.207, 10.075], [11.064, 9.919, 6.288], [13.834, 5.963, 4.279], [13.576, 13.106, 4.986], [3.065, 4.779, 8.475], [10.668, 2.009, 2.403], [3.457, 12.944, 12.039], [13.393, 1.803, 3.222], [9.056, 6.789, 12.026], [8.343, 1.871, 8.318], [6.929, 3.912, 9.66], [13.093, 8.844, 10.297], [0.57, 3.356, 8.385], [1.875, 9.445, 9.885], [13.072, 0.299, 13.264], [4.397, 4.34, 0.449], [7.995, 0.826, 1.017], [7.145, 9.17, 8.501], [10.4, 13.688, 7.374], [12.715, 4.874, 11.789], [4.342, 9.492, 11.817], [10.648, 12.527, 3.155], [0.262, 4.02, 1.626], [13.454, 11.094, 6.978]]}}, "run_times": ["a learned potential's quench at 0.5 K/ps in LAMMPS, 4 melts to a run, 4 runs (399 to 401 atoms): 4,050 to 5,457 s each on 4 vCPUs (AMD EPYC, Intel Xeon).", "a learned potential's quench of 6 small cells in LAMMPS (79 atoms): 247 s on 4 vCPUs (AMD EPYC).", "r²SCAN-D3 relaxation, 6 runs (79 to 81 atoms): 224 to 988 s each on 16 vCPUs (AMD EPYC, Intel Xeon).", "r²SCAN-D3 single point, 6 runs (79 to 81 atoms): 9 to 31 s each on 16 vCPUs (AMD EPYC, Intel Xeon).", "HSE06 single point, 6 runs (79 to 81 atoms): 36 to 56 s each on 16 vCPUs (AMD EPYC, Intel Xeon)."]}